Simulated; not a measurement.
{"material": "P-6m2 TaN(11-20) on P4/mmm TlAlF₄(001)", "family": "metals on semiconductors and insulators", "design": {"substrate": "TlAlF4", "film": "TaN P-6m2", "fit": 1}, "method": "One abrupt interface between two stoichiometric slabs in vacuum, at 0 K, with the film strained to the substrate. Indices are on the axes of each space group's standard setting. Each crystal was relaxed beforehand in r²SCAN+rVV10 in VASP. The learned potential PET-MAD ranked its faces and endings, and with D3 chose the arrangement, and but for magnetic metals and some other magnets set the film's thinning and inner displacements and each slab's far face, which DFT holds as they are. r²SCAN+rVV10 in our DFT code (PAW, 480 eV, dipole correction) relaxed up to 6 Å on each side of the interface, and the same atoms of each slab alone, for up to three pairs of endings. The values are those of the pair with the highest work of separation less the cost of its two cuts, which is the potential's less what the bare slabs gain in DFT. Band edges are those of the unstrained bulk crystals in HSE06, plus any spin–orbit shift from r²SCAN in VASP, lined up by the atoms' potentials in each slab's middle, and followed to the interface along any field there.", "check_against_measurements": {"summary": "The barriers were compared with published measurements on 249 pairs, whatever face was measured and with a pair's two barriers related by its measured gap, and were 0.45 eV off for electrons and 0.53 for holes (root mean square), with the largest misses on wide gaps. Their differences between two substrates under one metal beat predicting none, though for electrons only narrowly without the gaps of over 5 eV, but those between two metals on one substrate didn't: they were 0.44 eV off against 0.38, though 70% of those measured at 0.2 eV or more had the right sign. The works were compared with those of 62 pairs, mostly from liquid drops on ceramics or glass and then raised by 28% (the median by which the solid metals' calculated surface energies exceed their liquids' measured surface tensions), and were 0.76 J/m² too high on average, most of all on nitrides, SiC and diamond, and their differences were worse than predicting none (1.04 against 0.54 J/m²). The dipole is unchecked. Where two metals' barriers were calculated to differ by 0.65 eV or more, the measured difference was typically a third of that, so a ranking of metals is the calculation's, and may not hold in real contacts. The 25 electron barriers that were calculated at 0.6 eV or less, with 1.5 eV or more for holes, were 0.5 eV too low on average. About a fifth of the library was added after this comparison: most of its magnets, ordered alloys and semimetals, every crystal of over 24 atoms, and those with Pr, Nd or a noble gas. Eleven electron barriers with those metals, seven of them Cr's, were then 0.77 eV off, or 0.43 without Cr on BN, which was 2.2 eV too low. Three more were stopped unfinished.", "properties": {"electron barrier": {"bar": "missed, with an error in a change of substrate of 0.63 eV, against a bar of 0.40 and 1.31 for predicting no change", "least_change_taken_as_resolved": "0.65 eV"}, "hole barrier": {"bar": "missed, with an error in a change of substrate of 0.80 eV, against a bar of 0.40 and 1.71 for predicting no change", "least_change_taken_as_resolved": "0.8 eV"}}, "failed": {"a barrier's change between two metals on one substrate": "an error of 0.44 eV, against a bar of 0.40 and 0.38 for predicting no change", "work of separation": "an error in a change of 1.04 J/m², against a bar of 0.45 and 0.54 for predicting no change"}}, "known_limit": "Against measurements of liquid metals on crystals with a gap, this method's works of separation did worse than predicting no change. They are those of ideal, clean faces, and can be many times the measured ones, above all on diamond, SiC and nitrides.", "warnings": ["Nothing tests how far the two crystals would react in time, or whether this interface could be grown. Other faces, endings or oxygen contents can give very different values."], "caution": "Some of these results are doubtful; see the notes after them.", "substrate": {"formula": "TlAlF4", "space_group": "P4/mmm", "lattice_lengths_A": [3.623, 3.623, 6.263], "face": "(001)", "cells_in_the_ending": 2, "outer_planes_before_relaxing": "Tl, F₂ at 1.4 Å", "on_the_relaxed_bare_face": "each element's outermost atom lies at a depth of 0.0 Å for Tl, 0.9 Å for F and 2.6 Å for Al", "hse06_gap_eV": 5.26, "r2scan_rvv10_gap_without_spin_orbit_coupling_eV": 4.67, "spin_orbit_coupling_included": true, "bare_ionisation_energy_eV": 6.81, "bare_electron_affinity_eV": 1.54}, "film": {"formula": "TaN", "space_group": "P-6m2", "lattice_lengths_A": [2.931, 2.931, 2.881], "face": "(11-20)", "cells_in_the_ending": 1, "outer_planes_before_relaxing": "TaN, TaN at 1.5 Å, TaN at 2.9 Å", "on_the_relaxed_bare_face": "each element's outermost atom lies at a depth of 0.0 Å for Ta and 0.1 Å for N", "note": "The lattice lengths are the unstrained crystal's, and the bare levels the strained film's.", "bare_work_function_eV": 4.62}, "fit": "7 cells of TaN(11-20) on 8 of TlAlF₄(001), with [1-100] along [110], in 105.0 Å² and 256 atoms; the film is strained by +1.6% and +0.9% in the plane and −0.3% along its normal", "values": {"electron_barrier_eV": 1.4, "hole_barrier_eV": 3.86, "work_of_separation_J_per_m2": 0.74, "shortest_distance_across_A": 2.5, "interface_dipole_eV": 1.67}, "standard_errors": {}, "definitions": {"electron_barrier_eV": "The substrate's conduction edge less the Fermi level.", "hole_barrier_eV": "The Fermi level less the substrate's valence edge.", "work_of_separation_J_per_m2": "The energy to part the interface into two relaxed slabs, with the film still strained.", "shortest_distance_across_A": "The shortest distance between an atom of the substrate and one of the film.", "interface_dipole_eV": "How far joining raises the film's levels against the substrate's, from where a common vacuum level puts them."}, "search": ["the learned potential PET-MAD, with D3's dispersion, relaxed 32 placings, and has a work of separation of 0.78 J/m² for this one", "TlAlF₄(001) is made neutral by a partly filled outer plane, and ends, before relaxing and in 2 cells of its face, in Tl, F₂ at 1.4 Å", "TaN ends, before relaxing and in one cell of its face, in TaN, TaN at 1.5 Å, TaN at 2.9 Å"], "other_endings": [], "bonding": "shortest distance across 2.50 Å (N–Tl, the film's atom first); contacts within 1.17 times their covalent radii and 0.7 Å of both atoms' shortest: N–Tl 1.0 per nm² at 2.50 Å, Ta–Tl 5.7 per nm² at 2.77–3.27 Å", "structure": {"cell_A": [[3.623, 3.623, 0.0], [-14.492, 14.492, 0.0], [0.0, 0.0, 43.2]], "symbols": "Tl F F Al F F Al F F F F Tl Tl F F Al F F Al F F F F Tl Tl F F Al F F Al F F F F Tl Tl F F Al F F Al F F F F Tl Tl F F Al F F Al F F F F Tl Tl F F Al F F Al F F F F Tl Tl F F Al F F Al F F F F Tl Tl F F Al F F Al F F F F Tl Tl F F Al F F Al F F F F Tl Tl F F Al F F Al F F F F Tl Tl F F Al F F Al F F F F Tl Tl F F Al F F Al F F F F Tl Ta N Ta N Ta N Ta N Ta N Ta N Ta N Ta N Ta N Ta N Ta N Ta N Ta N Ta N Ta N Ta N Ta N Ta N Ta N Ta N Ta N Ta N Ta N Ta N Ta N Ta N Ta N Ta N Ta N Ta N Ta N Ta N Ta N Ta N Ta N Ta N Ta N Ta N Ta N Ta N Ta N Ta N Ta N Ta N Ta N Ta N Ta N Ta N Ta N Ta N Ta N Ta N Ta N Ta N Ta N Ta N", "substrate_atoms": 144, "positions_from_the_learned_potential_A": [[-14.49, 14.49, 6.73], [-1.82, 5.45, 7.62], [1.82, 5.41, 7.62], [-1.81, 5.43, 9.38], [0.0, 5.76, 9.37], [1.51, 3.62, 9.41], [-1.81, 1.81, 9.38], [0.0, 1.49, 9.39], [-1.52, 3.62, 9.38], [-1.8, 5.42, 11.15], [-1.81, 1.83, 11.15], [0.0, 0.0, 12.52], [0.0, 3.62, 12.52], [-1.81, 5.43, 13.88], [-1.81, 1.81, 13.88], [-1.81, 5.43, 15.65], [0.0, 5.43, 15.65], [1.81, 3.62, 15.65], [-1.81, 1.81, 15.65], [0.0, 1.81, 15.65], [-1.81, 3.62, 15.65], [-1.81, 5.43, 17.42], [-1.81, 1.81, 17.42], [0.0, 0.0, 18.78], [0.0, 3.62, 18.78], [-1.89, 5.41, 20.27], [-1.77, 1.85, 20.25], [-1.85, 5.46, 22.02], [-0.01, 5.7, 22.0], [1.54, 3.64, 22.02], [-1.82, 1.84, 22.0], [-0.01, 1.58, 22.1], [-1.57, 3.64, 22.09], [-1.8, 5.53, 23.79], [1.75, 5.42, 23.83], [0.14, 3.78, 24.51], [-3.62, 3.62, 6.73], [-5.44, 9.07, 7.62], [-1.81, 9.04, 7.62], [-5.43, 9.06, 9.38], [-3.62, 9.38, 9.37], [-2.11, 7.25, 9.41], [-5.43, 5.43, 9.38], [-3.62, 5.12, 9.39], [-5.14, 7.25, 9.38], [-5.42, 9.05, 11.15], [-5.44, 5.45, 11.15], [-3.62, 3.62, 12.52], [-3.62, 7.25, 12.52], [-5.43, 9.06, 13.88], [-5.43, 5.43, 13.88], [-5.43, 9.06, 15.65], [-3.62, 9.06, 15.65], [-1.81, 7.25, 15.65], [-5.43, 5.43, 15.65], [-3.62, 5.43, 15.65], [-5.43, 7.25, 15.65], [-5.43, 9.06, 17.42], [-5.43, 5.43, 17.42], [-3.62, 3.62, 18.78], [-3.62, 7.25, 18.78], [-5.57, 8.95, 20.15], [-5.3, 5.46, 20.2], [-5.47, 9.09, 21.89], [-3.65, 9.35, 21.76], [-2.12, 7.28, 21.98], [-5.47, 5.48, 21.94], [-3.67, 5.21, 22.14], [-5.18, 7.28, 22.02], [-5.34, 9.27, 23.64], [-2.06, 9.11, 23.74], [-3.6, 7.42, 24.51], [-7.24, 7.25, 6.73], [-9.06, 12.69, 7.62], [-5.43, 12.66, 7.62], [-9.06, 12.68, 9.38], [-7.24, 13.0, 9.37], [-5.73, 10.87, 9.41], [-9.06, 9.06, 9.38], [-7.24, 8.74, 9.39], [-8.77, 10.87, 9.38], [-9.04, 12.67, 11.15], [-9.06, 9.07, 11.15], [-7.25, 7.25, 12.52], [-7.25, 10.87, 12.52], [-9.06, 12.68, 13.88], [-9.06, 9.06, 13.88], [-9.06, 12.68, 15.65], [-7.25, 12.68, 15.65], [-5.43, 10.87, 15.65], [-9.06, 9.06, 15.65], [-7.25, 9.06, 15.65], [-9.06, 10.87, 15.65], [-9.06, 12.68, 17.42], [-9.06, 9.06, 17.42], [-7.25, 7.25, 18.78], [-7.25, 10.87, 18.78], [-9.21, 12.6, 20.15], [-8.9, 9.13, 20.12], [-9.05, 12.68, 21.89], [-7.25, 12.98, 21.66], [-5.77, 10.89, 21.74], [-5.46, 12.69, 21.86], [-7.28, 8.79, 22.08], [-8.77, 10.87, 21.99], [-8.84, 12.77, 23.63], [-5.69, 12.58, 23.63], [-7.19, 10.92, 24.55], [-10.86, 10.87, 6.73], [1.8, 1.82, 7.62], [-9.05, 16.28, 7.62], [-12.68, 16.3, 9.38], [-10.87, 16.62, 9.37], [-9.36, 14.49, 9.41], [-12.68, 12.68, 9.38], [-10.87, 12.36, 9.39], [-12.39, 14.49, 9.38], [-12.67, 16.29, 11.15], [-12.68, 12.7, 11.15], [-10.87, 10.87, 12.52], [-10.87, 14.49, 12.52], [1.81, 1.81, 13.88], [-12.68, 12.68, 13.88], [1.81, 1.81, 15.65], [-10.87, 16.3, 15.65], [-9.06, 14.49, 15.65], [-12.68, 12.68, 15.65], [-10.87, 12.68, 15.65], [-12.68, 14.49, 15.65], [1.81, 1.81, 17.42], [-12.68, 12.68, 17.42], [-10.87, 10.87, 18.78], [-10.87, 14.49, 18.78], [1.74, 1.79, 20.25], [-12.61, 12.76, 20.19], [-12.68, 16.31, 22.0], [-10.86, 16.57, 21.93], [-9.36, 14.5, 21.84], [-12.67, 12.68, 21.94], [-10.86, 12.42, 22.07], [-12.41, 14.49, 22.06], [-12.6, 16.32, 23.77], [-9.11, 16.18, 23.74], [-10.7, 14.53, 24.51], [-11.95, 16.55, 36.47], [0.48, 2.06, 36.45], [-13.65, 14.85, 35.18], [2.22, 3.8, 35.16], [-11.85, 16.65, 33.66], [0.4, 1.99, 33.65], [-13.66, 14.84, 32.22], [2.22, 3.81, 32.21], [-11.85, 16.65, 30.75], [0.41, 2.0, 30.76], [-13.66, 14.84, 29.3], [2.21, 3.8, 29.33], [-11.85, 16.66, 27.81], [0.39, 1.99, 27.8], [-13.77, 14.74, 26.5], [2.27, 3.86, 26.53], [0.47, 4.13, 36.47], [-1.6, 4.13, 36.45], [-1.23, 2.42, 35.18], [0.15, 5.87, 35.16], [0.58, 4.23, 33.66], [-1.67, 4.06, 33.65], [-1.24, 2.42, 32.22], [0.15, 5.88, 32.21], [0.57, 4.23, 30.75], [-1.66, 4.07, 30.76], [-1.24, 2.42, 29.3], [0.14, 5.87, 29.33], [0.58, 4.24, 27.83], [-1.67, 4.05, 27.8], [-1.34, 2.32, 26.48], [0.21, 5.93, 26.53], [-1.6, 6.2, 36.47], [-3.67, 6.2, 36.45], [-3.3, 4.49, 35.18], [-1.92, 7.94, 35.16], [-1.49, 6.3, 33.66], [-3.74, 6.13, 33.65], [-3.31, 4.49, 32.22], [-1.92, 7.95, 32.21], [-1.5, 6.3, 30.75], [-3.73, 6.14, 30.75], [-3.3, 4.49, 29.3], [-1.93, 7.94, 29.33], [-1.49, 6.3, 27.81], [-3.74, 6.13, 27.8], [-3.41, 4.38, 26.5], [-1.86, 7.99, 26.53], [-3.67, 8.27, 36.47], [-5.74, 8.27, 36.45], [-5.37, 6.56, 35.18], [-3.99, 10.01, 35.16], [-3.56, 8.37, 33.66], [-5.81, 8.2, 33.65], [-5.38, 6.56, 32.22], [-3.99, 10.02, 32.21], [-3.57, 8.37, 30.75], [-5.8, 8.21, 30.75], [-5.38, 6.56, 29.3], [-4.0, 10.01, 29.33], [-3.56, 8.37, 27.82], [-5.81, 8.19, 27.81], [-5.5, 6.46, 26.48], [-3.93, 10.06, 26.53], [-5.74, 10.34, 36.47], [-7.81, 10.34, 36.45], [-7.44, 8.63, 35.18], [-6.06, 12.08, 35.16], [-5.64, 10.44, 33.66], [-7.88, 10.27, 33.65], [-7.45, 8.63, 32.22], [-6.06, 12.09, 32.21], [-5.64, 10.44, 30.74], [-7.87, 10.28, 30.75], [-7.44, 8.63, 29.29], [-6.07, 12.08, 29.32], [-5.63, 10.44, 27.8], [-7.88, 10.27, 27.79], [-7.54, 8.51, 26.49], [-6.01, 12.14, 26.52], [-7.81, 12.41, 36.47], [-9.88, 12.41, 36.45], [-9.51, 10.7, 35.18], [-8.13, 14.15, 35.16], [-7.71, 12.51, 33.66], [-9.95, 12.34, 33.65], [-9.52, 10.7, 32.22], [-8.13, 14.16, 32.21], [-7.71, 12.51, 30.74], [-9.94, 12.35, 30.75], [-9.52, 10.7, 29.29], [-8.14, 14.15, 29.33], [-7.71, 12.52, 27.8], [-9.96, 12.33, 27.81], [-9.64, 10.61, 26.49], [-8.09, 14.22, 26.53], [-9.88, 14.48, 36.47], [-11.95, 14.48, 36.45], [-11.58, 12.78, 35.18], [-10.2, 16.22, 35.16], [-9.78, 14.58, 33.66], [-12.02, 14.41, 33.65], [-11.59, 12.77, 32.22], [-10.2, 16.23, 32.21], [-9.78, 14.58, 30.75], [-12.01, 14.42, 30.76], [-11.59, 12.77, 29.3], [-10.21, 16.22, 29.33], [-9.78, 14.59, 27.82], [-12.02, 14.42, 27.8], [-11.69, 12.66, 26.49], [-10.15, 16.29, 26.53]], "relaxed_positions_A": [[-14.49, 14.49, 6.73], [-1.82, 5.45, 7.62], [1.82, 5.41, 7.62], [-1.81, 5.43, 9.38], [0.0, 5.76, 9.37], [1.51, 3.62, 9.41], [-1.81, 1.81, 9.38], [0.0, 1.49, 9.39], [-1.52, 3.62, 9.38], [-1.8, 5.42, 11.15], [-1.81, 1.83, 11.15], [0.0, 0.0, 12.52], [0.0, 3.62, 12.52], [-1.81, 5.43, 13.88], [-1.81, 1.81, 13.88], [-1.81, 5.43, 15.65], [0.0, 5.43, 15.65], [1.81, 3.62, 15.65], [-1.81, 1.81, 15.65], [0.0, 1.81, 15.65], [-1.81, 3.62, 15.65], [-1.81, 5.43, 17.42], [-1.81, 1.81, 17.42], [0.0, 0.0, 18.78], [0.0, 3.62, 18.78], [-1.98, 5.28, 20.19], [-1.62, 1.94, 20.17], [-1.83, 5.46, 21.93], [-0.0, 5.7, 21.7], [1.54, 3.65, 21.77], [-1.82, 1.84, 21.91], [-0.01, 1.62, 22.15], [-1.57, 3.65, 22.11], [-1.6, 5.68, 23.66], [1.58, 5.33, 23.69], [0.16, 3.77, 24.61], [-3.62, 3.62, 6.73], [-5.44, 9.07, 7.62], [-1.81, 9.04, 7.62], [-5.43, 9.06, 9.38], [-3.62, 9.38, 9.37], [-2.11, 7.25, 9.41], [-5.43, 5.43, 9.38], [-3.62, 5.12, 9.39], [-5.14, 7.25, 9.38], [-5.42, 9.05, 11.15], [-5.44, 5.45, 11.15], [-3.62, 3.62, 12.52], [-3.62, 7.25, 12.52], [-5.43, 9.06, 13.88], [-5.43, 5.43, 13.88], [-5.43, 9.06, 15.65], [-3.62, 9.06, 15.65], [-1.81, 7.25, 15.65], [-5.43, 5.43, 15.65], [-3.62, 5.43, 15.65], [-5.43, 7.25, 15.65], [-5.43, 9.06, 17.42], [-5.43, 5.43, 17.42], [-3.62, 3.62, 18.78], [-3.62, 7.25, 18.78], [-5.6, 8.83, 20.18], [-5.23, 5.58, 20.19], [-5.48, 9.07, 21.93], [-3.64, 9.31, 21.69], [-2.09, 7.27, 21.76], [-5.46, 5.47, 21.93], [-3.64, 5.22, 22.17], [-5.2, 7.26, 22.16], [-5.34, 9.35, 23.64], [-2.1, 8.9, 23.69], [-3.39, 7.24, 24.69], [-7.24, 7.25, 6.73], [-9.06, 12.69, 7.62], [-5.43, 12.66, 7.62], [-9.06, 12.68, 9.38], [-7.24, 13.0, 9.37], [-5.73, 10.87, 9.41], [-9.06, 9.06, 9.38], [-7.24, 8.74, 9.39], [-8.77, 10.87, 9.38], [-9.04, 12.67, 11.15], [-9.06, 9.07, 11.15], [-7.25, 7.25, 12.52], [-7.25, 10.87, 12.52], [-9.06, 12.68, 13.88], [-9.06, 9.06, 13.88], [-9.06, 12.68, 15.65], [-7.25, 12.68, 15.65], [-5.43, 10.87, 15.65], [-9.06, 9.06, 15.65], [-7.25, 9.06, 15.65], [-9.06, 10.87, 15.65], [-9.06, 12.68, 17.42], [-9.06, 9.06, 17.42], [-7.25, 7.25, 18.78], [-7.25, 10.87, 18.78], [-9.27, 12.49, 20.18], [-8.88, 9.22, 20.12], [-9.09, 12.68, 21.93], [-7.28, 12.91, 21.62], [-5.74, 10.87, 21.62], [-5.48, 12.67, 21.86], [-7.3, 8.8, 22.1], [-8.84, 10.85, 22.11], [-8.87, 12.88, 23.64], [-5.76, 12.45, 23.61], [-7.18, 10.97, 24.7], [-10.86, 10.87, 6.73], [1.8, 1.82, 7.62], [-9.05, 16.28, 7.62], [-12.68, 16.3, 9.38], [-10.87, 16.62, 9.37], [-9.36, 14.49, 9.41], [-12.68, 12.68, 9.38], [-10.87, 12.36, 9.39], [-12.39, 14.49, 9.38], [-12.67, 16.29, 11.15], [-12.68, 12.7, 11.15], [-10.87, 10.87, 12.52], [-10.87, 14.49, 12.52], [1.81, 1.81, 13.88], [-12.68, 12.68, 13.88], [1.81, 1.81, 15.65], [-10.87, 16.3, 15.65], [-9.06, 14.49, 15.65], [-12.68, 12.68, 15.65], [-10.87, 12.68, 15.65], [-12.68, 14.49, 15.65], [1.81, 1.81, 17.42], [-12.68, 12.68, 17.42], [-10.87, 10.87, 18.78], [-10.87, 14.49, 18.78], [1.62, 1.67, 20.18], [-12.5, 12.83, 20.15], [-12.69, 16.32, 21.92], [-10.88, 16.56, 21.67], [-9.35, 14.5, 21.7], [-12.7, 12.68, 21.89], [-10.91, 12.45, 22.13], [-12.45, 14.5, 22.1], [-12.47, 16.52, 23.65], [-9.34, 16.12, 23.65], [-10.88, 14.73, 24.68], [-11.96, 16.55, 36.46], [0.47, 2.06, 36.43], [-13.66, 14.84, 35.17], [2.21, 3.8, 35.14], [-11.85, 16.65, 33.65], [0.4, 1.98, 33.63], [-13.66, 14.84, 32.2], [2.22, 3.8, 32.2], [-11.85, 16.65, 30.73], [0.4, 1.99, 30.75], [-13.66, 14.84, 29.28], [2.2, 3.8, 29.3], [-11.85, 16.66, 27.79], [0.41, 2.01, 27.81], [-13.75, 14.78, 26.46], [2.3, 3.88, 26.53], [0.47, 4.13, 36.46], [-1.6, 4.13, 36.43], [-1.24, 2.42, 35.17], [0.14, 5.87, 35.14], [0.57, 4.23, 33.65], [-1.68, 4.05, 33.63], [-1.24, 2.41, 32.2], [0.15, 5.88, 32.2], [0.57, 4.23, 30.74], [-1.67, 4.06, 30.75], [-1.24, 2.42, 29.3], [0.14, 5.86, 29.3], [0.57, 4.23, 27.82], [-1.65, 4.07, 27.81], [-1.33, 2.33, 26.46], [0.23, 5.96, 26.53], [-1.6, 6.2, 36.46], [-3.67, 6.2, 36.43], [-3.31, 4.49, 35.17], [-1.93, 7.94, 35.14], [-1.5, 6.3, 33.65], [-3.75, 6.12, 33.63], [-3.31, 4.49, 32.2], [-1.92, 7.95, 32.2], [-1.5, 6.3, 30.74], [-3.74, 6.13, 30.74], [-3.31, 4.49, 29.28], [-1.94, 7.94, 29.3], [-1.49, 6.3, 27.79], [-3.72, 6.15, 27.81], [-3.37, 4.4, 26.46], [-1.82, 8.01, 26.52], [-3.68, 8.27, 36.46], [-5.74, 8.27, 36.43], [-5.38, 6.56, 35.17], [-4.0, 10.01, 35.14], [-3.57, 8.37, 33.65], [-5.82, 8.2, 33.63], [-5.38, 6.56, 32.2], [-3.99, 10.02, 32.2], [-3.57, 8.37, 30.74], [-5.81, 8.2, 30.74], [-5.37, 6.56, 29.29], [-4.0, 10.0, 29.3], [-3.57, 8.38, 27.8], [-5.79, 8.21, 27.81], [-5.46, 6.48, 26.46], [-3.89, 10.11, 26.54], [-5.75, 10.34, 36.46], [-7.81, 10.34, 36.43], [-7.45, 8.63, 35.17], [-6.07, 12.08, 35.14], [-5.64, 10.44, 33.65], [-7.89, 10.27, 33.63], [-7.45, 8.63, 32.2], [-6.06, 12.09, 32.2], [-5.64, 10.44, 30.73], [-7.88, 10.27, 30.74], [-7.44, 8.64, 29.29], [-6.07, 12.08, 29.29], [-5.63, 10.44, 27.79], [-7.86, 10.29, 27.82], [-7.51, 8.55, 26.47], [-5.96, 12.19, 26.51], [-7.82, 12.41, 36.46], [-9.88, 12.41, 36.43], [-9.52, 10.7, 35.17], [-8.14, 14.15, 35.14], [-7.71, 12.51, 33.65], [-9.96, 12.34, 33.63], [-9.52, 10.7, 32.2], [-8.13, 14.16, 32.2], [-7.71, 12.51, 30.73], [-9.95, 12.34, 30.74], [-9.51, 10.71, 29.29], [-8.15, 14.15, 29.3], [-7.71, 12.52, 27.79], [-9.94, 12.36, 27.81], [-9.6, 10.64, 26.46], [-8.04, 14.26, 26.54], [-9.89, 14.48, 36.46], [-11.95, 14.48, 36.43], [-11.59, 12.77, 35.17], [-10.21, 16.22, 35.14], [-9.78, 14.58, 33.65], [-12.03, 14.41, 33.63], [-11.59, 12.77, 32.2], [-10.2, 16.23, 32.2], [-9.78, 14.58, 30.74], [-12.02, 14.41, 30.74], [-11.59, 12.77, 29.29], [-10.21, 16.21, 29.3], [-9.77, 14.58, 27.81], [-12.0, 14.43, 27.81], [-11.67, 12.69, 26.46], [-10.13, 16.33, 26.52]], "largest_force_eV_per_A": 0.077}, "notes_on_the_results": {"warnings": ["TlAlF₄'s bare levels, and so the dipole, are those of its partly filled plane, and may be far from a real surface's. So may the line-up, where the crystals hardly bond."]}, "run_times": ["structure search with the learned potential PET-MAD and D3 (256 atoms): 751 s on 16 vCPUs (Intel Xeon).", "r²SCAN+rVV10 potentials and edges of a bulk crystal in our DFT code (6 atoms): 4 s on 16 vCPUs (AMD EPYC).", "HSE06 band edges of a bulk crystal in our DFT code (6 atoms): 8 s on 16 vCPUs (Intel Xeon).", "r²SCAN+rVV10 relaxation of a slab in our DFT code, 3 runs (112 to 256 atoms): 186 to 2,706 s each on 16 vCPUs (AMD EPYC).", "r²SCAN+rVV10 single point of a slab in our DFT code (256 atoms): 195 s on 60 vCPUs (AMD EPYC).", "r²SCAN+rVV10 single point of a slab in our DFT code, 2 runs (112 to 144 atoms): 105 to 117 s each on 16 vCPUs (AMD EPYC)."]}